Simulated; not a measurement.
{"material": "P4₃2₁2 SiO₂(101) on F-43m YNiBi(110)", "family": "junctions of semiconductors and insulators", "design": {"substrate": "YNiBi", "film": "SiO2 P4_32_12", "fit": 1}, "method": "One abrupt interface between two stoichiometric slabs in vacuum, at 0 K, with the film strained to the substrate. Indices are on the axes of each space group's standard setting. Each crystal was relaxed beforehand in r²SCAN+rVV10 in VASP. The learned potential PET-MAD ranked its faces and endings, and with D3 chose the arrangement, and but for magnetic metals and some other magnets set the film's thinning and inner displacements and each slab's far face, which DFT holds as they are. r²SCAN+rVV10 in our DFT code (PAW, 480 eV, dipole correction) relaxed up to 6 Å on each side of the interface, and the same atoms of each slab alone, for up to three pairs of endings. The values are those of the pair with the highest work of separation less the cost of its two cuts, which is the potential's less what the bare slabs gain in DFT. That pair's bare film is then compared, by its shape, with a table, made once beforehand, of the substrates that this library's calculations relaxed for the same cut of its face. Here the most like of them lies clearly above the lowest in a cell that tiles this one, of those with no more paired anions. So the film is also started from that lowest slab, strained to fit, and relaxed and run in the same way as the search's. It ends 0.51 J/m² lower, so the work of separation, the film's bare levels and the dipole are that film's. The field that carries the film's band edges to the interface in the joined cell is still fitted with the search's own film. Band edges are those of the unstrained bulk crystals in HSE06, plus any spin–orbit shift, lined up by the atoms' potentials in each slab's middle, and followed to the interface along any field there. The spin–orbit shifts of YNiBi are HSE06's own, on that build. They're how far the whole zone's edges move, against the mean potential, when the coupling is turned on.", "check_against_measurements": {"summary": "The valence offsets were compared with published measurements on 103 pairs, whatever face was measured, and the conduction offsets on 40, many of them derived from measured gaps. They were 0.91 and 0.93 eV off (root mean square). Half of the valence offsets were within 0.38 eV, but 19 missed by over 1 eV, and the worst by 3.9 eV. Sorted afterwards, those with a face that is said to be made neutral by a partly filled plane, or with a warning of a field, did no better than predicting no change, and those with a gap of over 6 eV were about 1.2 eV off. The work and the dipole are unchecked. About a fifth of the library was added after this comparison: most of its magnets, ordered alloys and semimetals, every crystal of over 24 atoms, and those with Pr, Nd or a noble gas.", "properties": {"valence offset": {"bar": "missed, with a mean error in a change of 0.92 eV, against a bar of 0.35 and 1.76 for predicting no change", "least_change_taken_as_resolved": "0.95 eV"}, "conduction offset": {"bar": "missed, with a mean error in a change of 0.70 eV, against a bar of 0.35 and 1.42 for predicting no change", "least_change_taken_as_resolved": "0.95 eV"}}}, "known_limit": "Our DFT code often warns that a k-mesh, which is shifted off Γ, lacks the crystal's symmetry. For 107 bulk crystals with that warning, the HSE06 gaps were within 0.1 eV of VASP's. Its effect on the slabs is untested.", "warnings": ["Only those faces of SiO₂ that have small cells were tried, so it may have one of lower energy.", "This form of SiO₂ is keatite, and not cristobalite.", "Nothing tests how far the two crystals would react in time, or whether this interface could be grown. Other faces, endings or oxygen contents can give very different values."], "caution": "Some of these results are doubtful; see the notes after them.", "substrate": {"formula": "YNiBi", "space_group": "F-43m", "lattice_lengths_A": [6.427, 6.427, 6.427], "face": "(110)", "cells_in_the_ending": 1, "outer_planes_before_relaxing": "YNiBi, YNiBi at 2.3 Å", "on_the_relaxed_bare_face": "each element's outermost atom lies at a depth of 0.0 Å for Bi, 0.2 Å for Y and 0.4 Å for Ni", "hse06_gap_eV": 0.16, "r2scan_rvv10_gap_without_spin_orbit_coupling_eV": 0.3, "spin_orbit_coupling_included": true, "bare_ionisation_energy_eV": 3.62, "bare_electron_affinity_eV": 3.46}, "film": {"formula": "SiO2", "space_group": "P4_32_12", "lattice_lengths_A": [7.518, 7.518, 8.595], "face": "(101)", "cells_in_the_ending": 1, "outer_planes_before_relaxing": "SiO₂, O₂ at 0.5 Å, Si₃O₃ at 0.9 Å, O₂ at 1.7 Å", "on_the_relaxed_bare_face": "each element's outermost atom lies at a depth of 0.0 Å for O and 0.9 Å for Si", "note": "The lattice lengths are the unstrained crystal's, and the bare levels the strained film's.", "hse06_gap_eV": 7.59, "r2scan_rvv10_gap_without_spin_orbit_coupling_eV": 6.26, "spin_orbit_coupling_included": false, "bare_ionisation_energy_eV": 9.19, "bare_electron_affinity_eV": 1.6}, "fit": "1 cell of SiO₂(101) on 3 of YNiBi(110), with [010] along [1-1-2], in 87.6 Å² and 234 atoms; the film is strained by +4.7% and −2.5% in the plane and −1.1% along its normal", "values": {"valence_offset_eV": -4.71, "conduction_offset_eV": 2.72, "work_of_separation_J_per_m2": 1.73, "shortest_distance_across_A": 2.12, "interface_dipole_eV": 0.86, "alignment": "straddling (type I), with the lower conduction edge in YNiBi and the higher valence edge in YNiBi"}, "standard_errors": {}, "definitions": {"valence_offset_eV": "The film's valence edge less the substrate's.", "conduction_offset_eV": "The film's conduction edge less the substrate's.", "work_of_separation_J_per_m2": "The energy to part the interface into two relaxed slabs, with the film still strained.", "shortest_distance_across_A": "The shortest distance between an atom of the substrate and one of the film.", "interface_dipole_eV": "How far joining raises the film's levels against the substrate's, from where a common vacuum level puts them."}, "search": ["the learned potential PET-MAD, with D3's dispersion, relaxed 32 placings, and has a work of separation of 2.25 J/m² for this one, against its own bare slabs", "YNiBi ends, before relaxing and in one cell of its face, in YNiBi, YNiBi at 2.3 Å", "SiO₂ ends, before relaxing and in one cell of its face, in SiO₂, O₂ at 0.5 Å, Si₃O₃ at 0.9 Å, O₂ at 1.7 Å", "SiO₂ is chiral, and the search may have laid it in either hand"], "other_endings": [], "bonding": "shortest distance across 2.12 Å (O–Y, the film's atom first); contacts within 1.17 times their covalent radii and 0.7 Å of both atoms' shortest: O–Y 6.8 per nm² at 2.12–2.54 Å, O–Ni 1.1 per nm² at 2.18 Å, Si–Ni 2.3 per nm² at 2.19–2.22 Å, Si–Y 1.1 per nm² at 2.77 Å", "structure": {"cell_A": [[4.545, 6.427, 0.0], [-9.09, 6.427, 0.0], [0.0, 0.0, 57.6]], "symbols": "Y Ni Bi Y Ni Bi Y Ni Bi Y Ni Bi Y Ni Bi Y Ni Bi Y Ni Bi Y Ni Bi Y Ni Bi Y Ni Bi Y Ni Bi Y Ni Bi Y Ni Bi Y Ni Bi Y Ni Bi Y Ni Bi Y Ni Bi Y Ni Bi Y Ni Bi Y Ni Bi Y Ni Bi Y Ni Bi Y Ni Bi Y Ni Bi Y Ni Bi Y Ni Bi Y Ni Bi Y Ni Bi Y Ni Bi Y Ni Bi Si O O O O O Si O Si O Si O O O O Si O Si Si O Si O O O O Si O Si O Si O O O O O Si Si O O O O O Si O Si O Si O O O O Si O Si Si O Si O O O O Si O Si O Si O O O O O Si Si O O O O O Si O Si O Si O O O O Si O Si Si O Si O O O O Si O Si O Si O O O O O Si Si O O O O O Si O Si O Si O O O O Si O Si Si O Si O O O O Si O Si O Si O O O O O Si", "substrate_atoms": 90, "positions_from_the_learned_potential_A": [[-2.28, 9.63, 7.07], [-4.55, 7.96, 7.23], [-2.27, 6.47, 6.9], [-4.55, 6.43, 9.29], [-2.27, 11.25, 9.28], [-4.55, 9.66, 9.31], [-2.27, 9.64, 11.59], [-4.54, 8.03, 11.59], [-2.27, 6.43, 11.59], [-4.54, 6.43, 13.86], [-2.27, 11.25, 13.86], [-4.54, 9.64, 13.86], [-2.27, 9.64, 16.13], [-4.54, 8.03, 16.13], [-2.27, 6.43, 16.13], [-4.54, 6.43, 18.4], [-2.27, 11.25, 18.4], [-4.54, 9.64, 18.4], [-2.27, 9.64, 20.68], [-4.54, 8.03, 20.68], [-2.27, 6.43, 20.68], [-4.52, 6.43, 23.02], [-6.8, 4.84, 22.95], [-4.49, 9.64, 22.91], [-2.24, 9.65, 25.25], [-4.48, 7.97, 25.35], [-2.26, 6.43, 25.46], [-4.4, 6.58, 28.11], [-6.88, 5.01, 27.58], [-4.53, 9.79, 27.34], [-6.82, 9.63, 7.07], [-0.0, 1.53, 7.23], [-6.82, 6.47, 6.9], [-4.55, 12.85, 9.29], [2.27, 4.82, 9.28], [-0.0, 3.23, 9.31], [-6.82, 9.64, 11.59], [0.0, 1.61, 11.59], [-6.82, 6.43, 11.59], [0.0, 0.0, 13.86], [2.27, 4.82, 13.86], [0.0, 3.21, 13.86], [2.27, 3.21, 16.13], [0.0, 1.61, 16.13], [-6.82, 6.43, 16.13], [0.0, 0.0, 18.4], [2.27, 4.82, 18.4], [0.0, 3.21, 18.4], [2.27, 3.21, 20.68], [0.0, 1.61, 20.68], [-6.82, 6.43, 20.68], [-9.07, 6.43, 22.96], [2.26, 4.86, 22.89], [-0.01, 3.22, 22.94], [-6.7, 9.6, 25.07], [-0.01, 1.62, 25.17], [-6.79, 6.45, 25.33], [-0.23, 0.2, 27.59], [2.25, 4.8, 27.19], [0.02, 3.54, 26.97], [-2.28, 3.21, 7.07], [-0.0, 7.96, 7.23], [2.27, 6.47, 6.9], [-0.0, 6.43, 9.29], [-2.27, 4.82, 9.28], [-4.55, 3.23, 9.31], [-2.27, 3.21, 11.59], [-0.0, 8.03, 11.59], [2.27, 6.43, 11.59], [0.0, 6.43, 13.86], [-2.27, 4.82, 13.86], [-4.54, 3.21, 13.86], [-2.27, 3.21, 16.13], [-0.0, 8.03, 16.13], [2.27, 6.43, 16.13], [0.0, 6.43, 18.4], [-2.27, 4.82, 18.4], [0.0, 9.64, 18.4], [-2.27, 3.21, 20.68], [-0.0, 8.03, 20.68], [2.27, 6.43, 20.68], [-0.05, 6.44, 23.0], [-2.29, 4.82, 22.94], [-0.04, 9.64, 22.93], [-2.41, 3.23, 25.18], [-0.03, 7.98, 25.43], [2.22, 6.48, 25.19], [0.14, 6.57, 28.22], [-2.17, 4.75, 27.66], [-4.59, 3.32, 27.58], [-5.16, 9.6, 49.61], [-4.39, 5.73, 50.7], [-4.14, 10.3, 50.68], [-5.49, 8.07, 49.75], [-1.69, 9.57, 50.01], [-6.86, 5.71, 49.58], [-0.76, 8.52, 49.33], [2.67, 4.05, 49.31], [-5.29, 6.4, 49.66], [-1.22, 0.94, 49.79], [-2.87, 10.68, 49.75], [0.68, 8.95, 49.0], [-1.36, 7.09, 49.14], [0.51, 5.41, 48.7], [-2.05, 4.5, 48.7], [1.91, 4.83, 48.11], [-4.85, 6.27, 48.08], [-1.02, 0.92, 48.25], [-1.02, 5.67, 48.32], [-3.76, 9.96, 48.39], [-2.81, 3.27, 47.95], [2.87, 5.97, 47.52], [-1.8, 2.17, 47.42], [0.53, 1.14, 47.69], [1.5, 3.68, 47.05], [-5.0, 7.01, 46.67], [-1.27, 6.04, 46.78], [-3.38, 9.58, 46.73], [-3.75, 3.81, 46.75], [1.29, 2.11, 46.66], [-3.7, 8.02, 46.52], [-6.3, 7.93, 46.46], [-1.8, 9.94, 46.56], [-5.07, 5.78, 45.61], [-4.3, 10.49, 45.83], [-4.99, 4.17, 45.8], [-0.86, 5.82, 45.24], [0.51, 2.17, 45.27], [0.62, 6.47, 45.09], [-0.98, 4.26, 44.82], [3.02, 5.62, 44.67], [-1.96, 1.78, 44.42], [-4.89, 11.0, 44.4], [-1.87, 6.67, 44.33], [-0.66, 2.76, 44.34], [-4.74, 3.57, 44.33], [1.95, 6.73, 44.21], [-3.68, 11.81, 43.68], [-5.52, 9.77, 43.54], [-3.79, 7.88, 43.16], [-6.37, 7.24, 43.05], [-2.31, 7.28, 42.92], [-0.08, 2.8, 42.84], [-0.56, 9.89, 42.77], [-5.26, 8.39, 42.74], [1.56, 6.51, 42.66], [-7.13, 5.87, 42.59], [-1.27, 8.46, 42.47], [-6.09, 4.67, 42.35], [-3.73, 3.69, 41.95], [-2.42, 6.1, 41.82], [0.01, 3.27, 41.3], [-5.28, 8.75, 41.17], [1.69, 5.91, 41.16], [-7.85, 6.1, 41.17], [-2.76, 4.68, 41.1], [1.2, 4.36, 41.11], [-1.38, 3.92, 40.84], [3.22, 6.09, 40.67], [0.21, 1.93, 40.4], [0.75, 6.81, 40.22], [0.1, 0.32, 40.26], [-4.8, 8.61, 39.65], [-3.43, 4.96, 39.67], [-3.32, 9.25, 39.49], [-4.92, 7.05, 39.22], [-0.92, 8.4, 39.08], [-5.9, 4.57, 38.83], [0.26, 7.36, 38.8], [-5.81, 9.46, 38.74], [-4.6, 5.54, 38.75], [-8.68, 6.35, 38.73], [-1.99, 9.51, 38.61], [1.47, 8.17, 38.08], [-0.37, 6.12, 37.95], [1.36, 4.24, 37.56], [-1.22, 3.59, 37.45], [-6.25, 10.07, 37.32], [-4.02, 5.59, 37.25], [-4.5, 12.68, 37.17], [-0.11, 4.75, 37.14], [-2.38, 9.29, 37.06], [-1.98, 2.23, 37.0], [-5.21, 11.24, 36.87], [-0.94, 1.03, 36.76], [-7.67, 6.47, 36.36], [-6.36, 8.88, 36.23], [-3.93, 6.05, 35.7], [-0.13, 5.11, 35.57], [-2.25, 8.7, 35.57], [-2.7, 2.46, 35.58], [-6.7, 7.47, 35.51], [-2.74, 7.15, 35.51], [-5.32, 6.71, 35.24], [-0.72, 8.88, 35.08], [-3.73, 4.72, 34.81], [-3.19, 9.6, 34.63], [-3.84, 3.11, 34.66], [0.49, 5.0, 34.09], [-7.4, 7.77, 34.1], [2.07, 5.42, 34.11], [0.2, 3.48, 33.61], [-4.62, 11.33, 33.22], [-0.81, 1.0, 33.3], [-3.41, 10.27, 33.2], [-0.16, 6.01, 33.0], [0.51, 1.95, 33.2], [-3.54, 2.77, 33.12], [3.22, 5.9, 33.08], [-6.57, 4.68, 33.01], [-3.8, 9.15, 32.08], [-2.12, 7.26, 31.95], [-4.62, 6.54, 32.39], [-0.65, 6.72, 31.65], [1.1, 1.96, 31.7], [-3.75, 2.99, 31.55], [-3.66, 7.6, 31.56], [2.59, 5.78, 31.57], [-5.62, 5.36, 31.91], [0.3, 7.92, 31.02], [-4.85, 4.12, 31.21], [-2.39, 3.53, 30.87], [-0.69, 5.7, 30.35], [1.2, 2.54, 30.22], [-3.94, 7.37, 30.0], [2.97, 5.16, 30.13], [-6.61, 6.01, 30.83], [-1.48, 4.29, 29.74], [2.44, 3.61, 30.1], [-0.17, 3.26, 29.8], [-4.54, 11.92, 29.86], [-7.8, 7.64, 29.23], [2.25, 6.02, 28.9], [-7.45, 5.95, 29.48]], "relaxed_positions_A": [[-2.28, 9.63, 7.07], [-4.55, 7.96, 7.23], [-2.27, 6.47, 6.9], [-4.55, 6.43, 9.29], [-2.27, 11.25, 9.28], [-4.55, 9.66, 9.31], [-2.27, 9.64, 11.59], [-4.54, 8.03, 11.59], [-2.27, 6.43, 11.59], [-4.54, 6.43, 13.86], [-2.27, 11.25, 13.86], [-4.54, 9.64, 13.86], [-2.27, 9.64, 16.13], [-4.54, 8.03, 16.13], [-2.27, 6.43, 16.13], [-4.54, 6.43, 18.4], [-2.27, 11.25, 18.4], [-4.54, 9.64, 18.4], [-2.27, 9.64, 20.68], [-4.54, 8.03, 20.68], [-2.27, 6.43, 20.68], [-4.53, 6.42, 23.03], [-6.8, 4.83, 22.96], [-4.49, 9.64, 22.91], [-2.21, 9.58, 25.21], [-4.5, 7.98, 25.37], [-2.25, 6.39, 25.42], [-4.35, 6.5, 28.08], [-6.9, 4.94, 27.57], [-4.5, 9.84, 27.3], [-6.82, 9.63, 7.07], [-0.0, 1.53, 7.23], [-6.82, 6.47, 6.9], [-4.55, 12.85, 9.29], [2.27, 4.82, 9.28], [-0.0, 3.23, 9.31], [-6.82, 9.64, 11.59], [0.0, 1.61, 11.59], [-6.82, 6.43, 11.59], [0.0, 0.0, 13.86], [2.27, 4.82, 13.86], [0.0, 3.21, 13.86], [2.27, 3.21, 16.13], [0.0, 1.61, 16.13], [-6.82, 6.43, 16.13], [0.0, 0.0, 18.4], [2.27, 4.82, 18.4], [0.0, 3.21, 18.4], [2.27, 3.21, 20.68], [0.0, 1.61, 20.68], [-6.82, 6.43, 20.68], [-9.07, 6.42, 22.96], [2.28, 4.83, 22.9], [-0.03, 3.22, 22.93], [-6.72, 9.54, 25.07], [-0.03, 1.63, 25.19], [-6.8, 6.39, 25.33], [-0.31, 0.2, 27.57], [2.27, 4.74, 27.16], [0.02, 3.55, 26.96], [-2.28, 3.21, 7.07], [-0.0, 7.96, 7.23], [2.27, 6.47, 6.9], [-0.0, 6.43, 9.29], [-2.27, 4.82, 9.28], [-4.55, 3.23, 9.31], [-2.27, 3.21, 11.59], [0.0, 8.03, 11.59], [2.27, 6.43, 11.59], [0.0, 6.43, 13.86], [-2.27, 4.82, 13.86], [-4.54, 3.21, 13.86], [-2.27, 3.21, 16.13], [0.0, 8.03, 16.13], [2.27, 6.43, 16.13], [0.0, 6.43, 18.4], [-2.27, 4.82, 18.4], [0.0, 9.64, 18.4], [-2.27, 3.21, 20.68], [0.0, 8.03, 20.68], [2.27, 6.43, 20.68], [-0.06, 6.42, 22.98], [-2.3, 4.81, 22.96], [-0.02, 9.63, 22.92], [-2.43, 3.17, 25.21], [-0.03, 7.97, 25.34], [2.21, 6.43, 25.15], [0.12, 6.57, 28.15], [-2.16, 4.76, 27.65], [-4.61, 3.29, 27.58], [-5.15, 9.64, 49.59], [-4.39, 5.77, 50.68], [-4.14, 10.34, 50.66], [-5.48, 8.11, 49.73], [-1.69, 9.61, 50.0], [-6.86, 5.75, 49.56], [-0.76, 8.56, 49.32], [2.67, 4.09, 49.29], [-5.28, 6.44, 49.64], [-1.22, 0.98, 49.77], [-2.87, 10.72, 49.73], [0.69, 8.99, 48.98], [-1.36, 7.13, 49.12], [0.51, 5.45, 48.68], [-2.05, 4.54, 48.69], [1.91, 4.87, 48.09], [-4.85, 6.31, 48.06], [-1.02, 0.96, 48.23], [-1.02, 5.71, 48.3], [-3.76, 10.0, 48.37], [-2.8, 3.31, 47.93], [2.88, 6.01, 47.5], [-1.8, 2.2, 47.4], [0.53, 1.18, 47.67], [1.5, 3.72, 47.03], [-5.0, 7.05, 46.65], [-1.27, 6.08, 46.76], [-3.37, 9.62, 46.71], [-3.75, 3.84, 46.73], [1.3, 2.15, 46.64], [-3.7, 8.06, 46.5], [-6.3, 7.97, 46.44], [-1.79, 9.98, 46.54], [-5.07, 5.82, 45.59], [-4.3, 10.53, 45.81], [-4.99, 4.21, 45.78], [-0.86, 5.86, 45.22], [0.52, 2.21, 45.25], [0.62, 6.51, 45.07], [-0.98, 4.3, 44.8], [3.02, 5.66, 44.65], [-1.96, 1.82, 44.4], [-4.89, 11.04, 44.38], [-1.87, 6.71, 44.31], [-0.66, 2.8, 44.32], [-4.74, 3.61, 44.31], [1.95, 6.77, 44.19], [-3.68, 11.85, 43.66], [-5.52, 9.81, 43.52], [-3.78, 7.92, 43.14], [-6.36, 7.28, 43.03], [-2.31, 7.32, 42.9], [-0.08, 2.84, 42.82], [-0.56, 9.93, 42.75], [-5.25, 8.43, 42.72], [1.57, 6.54, 42.64], [-7.13, 5.91, 42.57], [-1.27, 8.5, 42.45], [-6.08, 4.71, 42.33], [-3.73, 3.73, 41.93], [-2.42, 6.14, 41.8], [0.01, 3.31, 41.28], [-5.28, 8.79, 41.15], [1.69, 5.95, 41.14], [-7.84, 6.14, 41.15], [-2.76, 4.72, 41.09], [1.21, 4.4, 41.09], [-1.38, 3.96, 40.82], [3.22, 6.13, 40.65], [0.21, 1.97, 40.39], [0.75, 6.85, 40.21], [0.1, 0.36, 40.24], [-4.8, 8.65, 39.63], [-3.42, 5.0, 39.65], [-3.32, 9.29, 39.47], [-4.92, 7.09, 39.2], [-0.92, 8.44, 39.06], [-5.9, 4.61, 38.81], [0.26, 7.4, 38.78], [-5.81, 9.5, 38.72], [-4.6, 5.58, 38.73], [-8.68, 6.39, 38.72], [-1.98, 9.55, 38.59], [1.47, 8.21, 38.06], [-0.37, 6.16, 37.93], [1.37, 4.28, 37.55], [-1.21, 3.63, 37.43], [-6.25, 10.11, 37.3], [-4.02, 5.63, 37.23], [-4.5, 12.72, 37.15], [-0.1, 4.79, 37.12], [-2.37, 9.33, 37.04], [-1.98, 2.27, 36.98], [-5.21, 11.28, 36.85], [-0.93, 1.07, 36.74], [-7.67, 6.51, 36.34], [-6.36, 8.92, 36.21], [-3.93, 6.09, 35.68], [-0.13, 5.15, 35.56], [-2.25, 8.74, 35.55], [-2.69, 2.5, 35.56], [-6.7, 7.5, 35.49], [-2.73, 7.19, 35.49], [-5.32, 6.75, 35.22], [-0.72, 8.92, 35.06], [-3.73, 4.76, 34.79], [-3.19, 9.64, 34.61], [-3.84, 3.15, 34.64], [0.5, 5.05, 34.07], [-7.4, 7.82, 34.08], [2.08, 5.46, 34.1], [0.2, 3.53, 33.59], [-4.6, 11.38, 33.21], [-0.8, 1.04, 33.29], [-3.4, 10.3, 33.17], [-0.18, 6.08, 33.01], [0.51, 2.0, 33.17], [-3.53, 2.81, 33.11], [3.24, 5.94, 33.06], [-6.54, 4.68, 33.0], [-3.81, 9.19, 32.05], [-2.14, 7.27, 31.89], [-4.64, 6.59, 32.35], [-0.65, 6.75, 31.63], [1.1, 2.02, 31.67], [-3.72, 3.02, 31.52], [-3.68, 7.64, 31.51], [2.59, 5.81, 31.56], [-5.62, 5.39, 31.87], [0.29, 7.96, 31.03], [-4.8, 4.17, 31.18], [-2.34, 3.52, 30.87], [-0.63, 5.69, 30.38], [1.22, 2.58, 30.18], [-4.0, 7.44, 29.95], [2.97, 5.21, 30.11], [-6.66, 6.0, 30.83], [-1.48, 4.33, 29.71], [2.47, 3.65, 30.08], [-0.15, 3.29, 29.72], [-4.54, 11.97, 29.83], [-7.75, 7.68, 29.2], [2.24, 6.06, 28.89], [-7.44, 5.98, 29.42]], "largest_force_eV_per_A": 0.073}, "notes_on_the_results": {"warnings": ["Spin–orbit coupling may close or invert YNiBi's gap, so its edges may be out by a few tenths of an eV.", "Alone, the slab of SiO₂ has states deep in its gap, as a face that isn't fully reconstructed does. Its bare levels, the dipole and the work may therefore be far from a real surface's, and so may the line-up where the crystals hardly bond.", "Alone, the slab of SiO₂ has rearranged, moving an atom of O by 2.9 Å. Its bare levels are that slab's, and the work is measured against it.", "The joined cell is the search's own, and wasn't started again from the lower bare film, so it may not be the lowest. A lower one would have a higher work, and could have another line-up and dipole.", "The comparison with measurements had each search's own bare slabs and joined cell, so it doesn't test a work that is found this way.", "The comparison with measurements had no search of the whole zone, and took every spin–orbit shift from r²SCAN, so it doesn't test how the edges of YNiBi are found here."]}, "run_times": ["structure search with the learned potential PET-MAD and D3 (234 atoms): 877 s on 16 vCPUs (AMD EPYC).", "r²SCAN+rVV10 potentials and edges of a bulk crystal in our DFT code, 2 runs (3 to 36 atoms): 10 to 17 s each on 16 vCPUs (AMD EPYC, Intel Xeon).", "HSE06 band edges of a bulk crystal in our DFT code (3 atoms): 12 s on 16 vCPUs (AMD EPYC).", "HSE06 band edges of a bulk crystal in our DFT code (36 atoms): 9 s on 60 vCPUs (AMD EPYC).", "r²SCAN+rVV10 relaxation of a slab in our DFT code, 3 runs (90 to 234 atoms): 174 to 617 s each on 16 vCPUs (Intel Xeon).", "r²SCAN+rVV10 single point of a slab in our DFT code, 3 runs (90 to 234 atoms): 71 to 778 s each on 16 vCPUs (Intel Xeon).", "r²SCAN+rVV10 relaxation of the film that starts from the table's slab in our DFT code (144 atoms): 574 s on 16 vCPUs (Intel Xeon).", "r²SCAN+rVV10 single point of the film that starts from the table's slab in our DFT code (144 atoms): 79 s on 16 vCPUs (Intel Xeon).", "HSE06 band edges of YNiBi, at listed points and over the zone, in our DFT code (3 atoms): 8 s on 16 vCPUs (Intel Xeon).", "HSE06 band edges of YNiBi over the zone, without and with spin–orbit coupling, each started from r²SCAN, in our DFT code (3 atoms): 41 s on 16 vCPUs (Intel Xeon).", "HSE06 band edges of SiO₂, at listed points and over the zone, in our DFT code (36 atoms): 16 s on 16 vCPUs (AMD EPYC)."]}